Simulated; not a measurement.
{"formula": "V4MoS8", "space_group": "P6_3/mmc", "property": "plasma frequency and Fermi velocity", "method": {"name": "r²SCAN", "program": "The DFT code and BoltzTraP2 26.3.1", "known_error": "In our tests on 28 metals, its plasma frequencies missed the measured ones by 13% in the median and were mostly too high, most of all in the magnets Fe and FeSn, at 1.7 and 2.6 times the measured."}, "notes": ["BoltzTraP2 interpolated the bands from 228 irreducible k-points. The sums over the Fermi surface are at 300 K, without spin–orbit coupling. The plasma frequency is Drude's, unscreened. All electrons are taken to have one mean free path λ, which isn't calculated. Correlations that make electrons heavier are left out.", "These are the figures of the magnetic order that is given, and can change much with that order.", "The remaining notes are on the crystal's structure and ground state.", "Without a U, r²SCAN can turn an insulating sulfide or selenide with moments into a metal, as r²SCAN did GaV₄S₈ in our tests, though most such metals had no gap in HSE06 either.", "r²SCAN can give a metal moments that are too large, or that the real one lacks, and can choose the wrong order."], "caution": "Some of these results are doubtful; see the notes after them.", "values": {"plasma_frequency_eV": 0.73, "rms_fermi_velocity_1e5_m_per_s": 2.5, "resistivity_times_mean_free_path_1e-16_ohm_m2": 247, "lowest_plasma_frequency_eV": 0.63, "highest_plasma_frequency_eV": 0.91, "resistivity_times_mean_free_path_along_best_axis_1e-16_ohm_m2": 179, "resistivity_times_mean_free_path_along_worst_axis_1e-16_ohm_m2": 306, "spin_polarisation_of_current_percent": 25}, "structure": {"cell": {"a": 6.437, "c": 12.025}, "sites": [["Mo", "2a", 0, 0, 0], ["V", "2b", 0, 0, 0.25], ["V", "6h", 0.4919, 0.9838, 0.25], ["S", "4f", "1/3", "2/3", 0.1248], ["S", "12k", 0.1675, 0.335, 0.6298]], "relaxed_in": "r²SCAN", "starting_structure": "a guess, made by putting other elements into a known structure and scaling its cell"}, "ground_state": {"method": "r²SCAN", "program": "dft", "energy_above_hull_meV_per_atom": 128, "magnetic_order": "ferrimagnetic", "kind_of_order_is_decided_in_this_method": false}, "notes_on_the_results": {"notes": ["The plasma frequency is 0.63 eV in the ab plane and 0.91 along c, with a root mean square of 0.73.", "The resistivity times λ is 306 × 10⁻¹⁶ Ω m² in the ab plane and 179 along c, with a harmonic mean of 247.", "The mean plasma frequency is 0.58 eV for the majority spin and 0.45 eV for the minority spin, which add in squares. In these sums the two spins have 0.03 and 0.03 states per eV and atom, with root-mean-square velocities of 2.72 and 2.22 × 10⁵ m/s. With one relaxation time, the current's spin polarisation is 25%, in favour of the majority spin.", "In this method it has few carriers, whose number rests on a slight overlap of the bands, so these figures are only rough.", "The remaining notes are on the crystal's structure and ground state.", "The magnetic order is undecided, since the lowest states are too close to rank with confidence.", "In its magnetic order, a distortion shifts atoms by up to 0.01 Å, which is averaged out in the structure that is given."]}, "run_times": {"this_property": ["r²SCAN single point with band energies, 5 runs (26 atoms, 256 k-points, spin-polarised): from 1.8 min (bands at 40 k-points) to 4.8 min (bands at 320 k-points) on 16 vCPUs (AMD EPYC), summing to 16 min.", "BoltzTraP2, band interpolation and Boltzmann transport, 3 runs (26 atoms, 12 bands): from 3 s (40 irreducible k-points) to 3 s (228 irreducible k-points) on 4 vCPUs (AMD EPYC), summing to 9 s.", "Together these used 4.4 vCPU-hours."]}}